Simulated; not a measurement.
{"reaction": "SiH2F2 + BH3 → SiH3F + BH2F", "what": "Exchange of ligands in the gas: F on Si changes places with H on the B of BH3.", "about": "One reaction of two uncharged molecules in the gas. The first is a precursor for atomic layer or chemical vapour deposition, a fragment of one or the product of its earlier exchanges, and the other a co-reactant, etchant, by-product or radical that it may meet. Such reactions run where doses overlap, and are only analogues of those on a surface. The reaction was listed by rule, so the same pair may react faster in another way, and its molecules may never have been made. Each is taken as a monomer, though some, such as BH3 and many of Al's, dimerise. Formulas show which atoms are joined, and no multiple bonds.", "method": {"program": "PySCF 2.15.1, in Gaussian basis sets with density fitting. Elements beyond Kr have scalar-relativistic core potentials, and lighter ones no relativity.", "search": "The learned potential OrbMol-v2 searched each molecule's shapes, conformers and spins. It sought the path from random guesses with the bonds half made, and by drawing the free molecules together, and followed each saddle down on both sides. Isomers of one complex are taken to interconvert freely.", "structures": "The lowest few forms of each molecule and the lowest path's saddles were relaxed in ωB97X-D3(BJ), in def2-TZVP with def2-SVP on C and H. So were that path's intermediates, and the reactants' complex and the deepest one where the potential binds them by over 34 kJ/mol, in one whole spin. That functional also gave the harmonic vibrations (by finite differences), the dipoles, the Mayer bond orders and the Hirshfeld charges, whose free atoms are spherical, spin-restricted Hartree–Fock ones.", "energies": "Single points on those structures in def2-TZVPD, with no counterpoise correction. ωB97M-V is the main method, and each molecule has the spin that is lowest in it. Open shells are unrestricted, and so is a singlet saddle, pair's complex or molecule with a partly filled d shell, where ωB97X-D3(BJ) finds that lower. Those states were tested for stability only in that functional, from which the others start. The d⁰ molecules of Cr, Ru and Os were tested too, unless a doubt says otherwise, but are taken as open shells only where all four functionals prefer that by 8 kJ/mol or more, since exact exchange favours it. Other singlet molecules are restricted and untested. r²SCAN has no exact exchange, and usually puts barriers too low. Spin–orbit coupling is left out, but for the levels of free O, OH and halogen atoms, which are from separate first-order PBE0 runs in our DFT code.", "CCSD(T)": "On restricted Hartree–Fock orbitals with a frozen core, in def2-TZVPP, plus MP2's change on going to def2-QZVPP. It isn't extrapolated to a complete basis. Transition metals' outer s and p shells, and the d shells of Ga to Br and In to I, are correlated in these valence bases with no counterpoise correction, which overbinds their saddles and complexes (by up to 26 kJ/mol, or 39%, in a few tests in MP2).", "thermal_terms": "Ideal gases at 1 bar, of rigid rotors with unscaled harmonic vibrations, each in one conformer. The entropy of modes under about 100 cm⁻¹ is damped by Grimme's formula. All the methods share these terms.", "rates": "Transition-state theory from the free reactants over each saddle, with Eckart's tunnelling. That is in series with their meeting, as hard spheres 5 Å across, and with the products' parting, by detailed balance with such a meeting (or for a single product, with its falling apart at kT/h). They're forward rates, in the limit of high pressure, with any complex in a steady state. An error of 10 kJ/mol changes one eightfold at 300 °C. The shared entropies' error can be tenfold too, and isn't in the spread."}, "known_errors": ["Against measurements on small molecules, ωB97M-V missed three of our five marks. Its reaction enthalpies are off by 7 kJ/mol on average (8%) in 27 cases with no transition metal, which passed, and by 20 (24%) in 14 with one, which missed. Its 16 rates of abstraction are off threefold on average, which passed. Its 12 other rates are off twentyfold, and their changes between like cases by 106%, which missed. The worst are its only two of transition metals: Ti(NMe2)4 with NH3 is ten million times too slow, for no known reason, and Fe(CO)4 with H2, which changes spin, 20,000 times too fast. Its 20 activation energies are off by 7 kJ/mol (42%), which missed. In that order CCSD(T), which lacks that Ti case, is off by 6%, 16%, elevenfold, eightfold and 21%. Four more cases have no calculated rate. Nearly all the rates are of silanes and germanes, and none is of Mo, W, Ru, Rh or Ir, nor of an exchange between centres, a silylation, an addition to an oxo or a transfer of O.", "In 47 random cases with a rate, most of them small, a separate search from other random starts gave one over ten times higher in 1 (2%), by 300,000 times, and over ten times lower in 2.", "DFT refines only the potential's lowest saddle for a stage, unless that fails. "], "molecules": {"SiH2F2": {"spin": "singlet", "reacting_bonds": ["Si–F 1.59 Å, order 1.12"], "charges_e": ["Si +0.53"], "dipole_D": 1.51, "symmetry_number": 2}, "BH3": {"spin": "singlet", "reacting_bonds": ["B–H 1.20 Å, order 0.98"], "charges_e": ["B +0.18"], "dipole_D": 0.0, "symmetry_number": 6}, "SiH3F": {"spin": "singlet", "reacting_bonds": ["Si–H 1.48 Å, order 0.95"], "charges_e": ["Si +0.43"], "dipole_D": 1.32, "symmetry_number": 3}, "BH2F": {"spin": "singlet", "reacting_bonds": ["B–F 1.32 Å, order 1.21"], "charges_e": ["B +0.26"], "dipole_D": 0.79, "symmetry_number": 2}}, "reaction_enthalpy_at_298_K_kJ_mol": {"ωB97M-V": 1.6, "PW6B95-D3(BJ)": -3.4, "PBE0-D3(BJ)": -3.9, "r²SCAN-D4": 1.0, "CCSD(T)": 5.7, "range": "9.6 kJ/mol, of values near zero", "signs": "differ"}, "of_which_zero_point_kJ_mol": 2.2, "reaction_entropy_at_298_K_J_mol_K": 10.2, "ωB97M-V_reaction_free_energy_at_1_bar_kJ_mol": {"100 °C": -2.2, "200 °C": -3.0, "300 °C": -3.8, "400 °C": -4.5}, "paths": [{"whole_spin": "singlet", "tries": 192, "path": "The lowest found. A lower one may exist.", "stages": [{"saddle_between": "the reactants' complex and the products' complex, by descents in DFT", "imaginary_mode_cm-1": "199i", "enthalpy_over_the_free_reactants_at_298_K_kJ_mol": {"ωB97M-V": 45.0, "PW6B95-D3(BJ)": 34.5, "PBE0-D3(BJ)": 33.0, "r²SCAN-D4": 34.6, "CCSD(T)": 56.6, "range": "23.6 kJ/mol, 58% of their mean size", "signs": "agree"}, "of_which_zero_point_kJ_mol": 15.5, "entropy_at_298_K_J_mol_K": -143.4, "parting": ["Si–F 1.79 Å, order 0.63", "B–H 1.27 Å, order 0.61"], "forming": ["Si–H 1.76 Å, order 0.37", "B–F 1.58 Å, order 0.55"], "other_bonds_between_the_two": ["Si–B 2.36 Å, order 0.20"], "charge_on_the_first_reactants_atoms_e": 0.09, "structure_Å": "F 0.00 0.00 0.00; Si -1.75 0.02 0.37; H -1.48 0.87 1.55; H -1.96 -1.41 0.62; F -3.14 0.69 -0.11; B -0.36 -0.09 -1.53; H 0.01 -1.14 -1.96; H -1.62 -0.13 -1.38; H -0.05 0.95 -2.05"}], "lowest_complexes_found": [{"what": "the reactants' complex", "enthalpy_over_the_free_reactants_at_298_K_kJ_mol": {"ωB97M-V": -59.8, "PW6B95-D3(BJ)": -74.3, "PBE0-D3(BJ)": -83.7, "r²SCAN-D4": -84.7, "range": "24.9 kJ/mol, 33% of their mean size", "signs": "agree"}, "entropy_at_298_K_J_mol_K": -142.8, "parting": ["Si–F 1.59 Å, order 1.14", "B–H 1.23 Å, order 0.68"], "forming": ["Si–H 1.92 Å, order 0.27", "B–F 2.94 Å, order 0.00"], "other_bonds_between_the_two": ["Si–B 1.95 Å, order 0.61", "Si–H 1.93 Å, order 0.27", "H–B 1.25 Å, order 0.62"], "charge_on_the_first_reactants_atoms_e": 0.06}]}], "rates": {"°C": [100, 200, 300, 400], "log10_rate_constant_cm3_per_molecule_and_s": {"ωB97M-V": [-20.2, -18.7, -17.7, -17.0], "PW6B95-D3(BJ)": [-18.7, -17.5, -16.7, -16.2], "PBE0-D3(BJ)": [-18.5, -17.4, -16.6, -16.0], "r²SCAN-D4": [-18.7, -17.6, -16.8, -16.2], "CCSD(T)": [-21.8, -20.0, -18.8, -17.9], "range": [3.3, 2.6, 2.2, 1.9]}, "ωB97M-V_log10_chance_per_collision": [-11.0, -9.6, -8.6, -7.9], "ωB97M-V_limited_at_300_°C_by": "a saddle", "ωB97M-V_tunnelling_factor_at_the_highest_saddle": [1.0, 1.0, 1.0, 1.0]}, "run_times": ["search over shapes, conformers and spins, with the learned potential OrbMol-v2, 4 runs (4 to 5 atoms): 12 to 14 s each on 4 vCPUs (AMD EPYC, Intel Xeon).", "ωB97X-D3(BJ) relaxations and vibrations, and single points in four functionals, in PySCF, 4 runs (4 to 5 atoms): 14 to 47 s each on 4 vCPUs (AMD EPYC).", "search for a reaction's path, with the learned potential OrbMol-v2, 2 runs (9 atoms): 164 to 185 s each on 16 vCPUs (AMD EPYC, Intel Xeon).", "ωB97X-D3(BJ) saddle search and vibrations, and single points in four functionals, in PySCF (9 atoms): 320 s on 8 vCPUs (AMD EPYC).", "ωB97X-D3(BJ) relaxation of a complex, its vibrations, and single points in four functionals, in PySCF (9 atoms): 284 s on 8 vCPUs (Intel Xeon).", "CCSD(T) in a triple-zeta basis, and MP2 in that and a quadruple-zeta one, in PySCF (9 atoms): 93 s on 8 vCPUs (AMD EPYC).", "CCSD(T) in a triple-zeta basis, and MP2 in that and a quadruple-zeta one, in PySCF, 4 runs (4 to 5 atoms): 5 to 29 s each on 4 vCPUs (AMD EPYC)."]}